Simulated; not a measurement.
{"material": "Pm-3m CsHgF₃(100) on Fm-3m MgS(100)", "family": "junctions of semiconductors and insulators", "design": {"substrate": "MgS", "film": "CsHgF3", "fit": 1}, "method": "One abrupt interface between two stoichiometric slabs in vacuum, at 0 K, with the film strained to the substrate. Indices are on the axes of each space group's standard setting. Each crystal was relaxed beforehand in r²SCAN+rVV10 in VASP. The learned potential PET-MAD ranked its faces and endings, and with D3 chose the arrangement, and but for magnetic metals and some other magnets set the film's thinning and inner displacements and each slab's far face, which DFT holds as they are. r²SCAN+rVV10 in our DFT code (PAW, 480 eV, dipole correction) relaxed up to 6 Å on each side of the interface, and the same atoms of each slab alone, for up to three pairs of endings. The values are those of the pair with the highest work of separation less the cost of its two cuts, which is the potential's less what the bare slabs gain in DFT. Band edges are those of the unstrained bulk crystals in HSE06, plus any spin–orbit shift from r²SCAN in VASP, lined up by the atoms' potentials in each slab's middle, and followed to the interface along any field there.", "check_against_measurements": {"summary": "The valence offsets were compared with published measurements on 103 pairs, whatever face was measured, and the conduction offsets on 40, many of them derived from measured gaps. They were 0.91 and 0.93 eV off (root mean square). Half of the valence offsets were within 0.38 eV, but 19 missed by over 1 eV, and the worst by 3.9 eV. Sorted afterwards, those with a face that is said to be made neutral by a partly filled plane, or with a warning of a field, did no better than predicting no change, and those with a gap of over 6 eV were about 1.2 eV off. The work and the dipole are unchecked. About a fifth of the library was added after this comparison: most of its magnets, ordered alloys and semimetals, every crystal of over 24 atoms, and those with Pr, Nd or a noble gas.", "properties": {"valence offset": {"bar": "missed, with a mean error in a change of 0.92 eV, against a bar of 0.35 and 1.76 for predicting no change", "least_change_taken_as_resolved": "0.95 eV"}, "conduction offset": {"bar": "missed, with a mean error in a change of 0.70 eV, against a bar of 0.35 and 1.42 for predicting no change", "least_change_taken_as_resolved": "0.95 eV"}}}, "known_limit": "Our DFT code often warns that a k-mesh, which is shifted off Γ, lacks the crystal's symmetry. For 107 bulk crystals with that warning, the HSE06 gaps were within 0.1 eV of VASP's. Its effect on the slabs is untested.", "warnings": ["Nothing tests how far the two crystals would react in time, or whether this interface could be grown. Other faces, endings or oxygen contents can give very different values."], "caution": "Some of these results are doubtful; see the notes after them.", "substrate": {"formula": "MgS", "space_group": "Fm-3m", "lattice_lengths_A": [5.18, 5.18, 5.18], "face": "(100)", "cells_in_the_ending": 1, "outer_planes_before_relaxing": "MgS, MgS at 2.6 Å", "on_the_relaxed_bare_face": "each element's outermost atom lies at a depth of 0.0 Å for S and 0.2 Å for Mg", "hse06_gap_eV": 3.83, "r2scan_rvv10_gap_without_spin_orbit_coupling_eV": 3.46, "spin_orbit_coupling_included": false, "bare_ionisation_energy_eV": 5.99, "bare_electron_affinity_eV": 2.16}, "film": {"formula": "CsHgF3", "space_group": "Pm-3m", "lattice_lengths_A": [4.573, 4.573, 4.573], "face": "(100)", "cells_in_the_ending": 1, "outer_planes_before_relaxing": "HgF₂, CsF at 2.3 Å", "on_the_relaxed_bare_face": "each element's outermost atom lies at a depth of 0.0 Å for F, 0.1 Å for Hg and 2.3 Å for Cs", "note": "The lattice lengths are the unstrained crystal's, and the bare levels the strained film's.", "hse06_gap_eV": 2.33, "r2scan_rvv10_gap_without_spin_orbit_coupling_eV": 1.19, "spin_orbit_coupling_included": true, "bare_ionisation_energy_eV": 6.89, "bare_electron_affinity_eV": 4.56}, "fit": "5 cells of CsHgF₃(100) on 8 of MgS(100), with [02-1] along [001], in 107.3 Å² and 237 atoms; the film is strained by +1.3% and +1.3% in the plane and −0.9% along its normal", "values": {"valence_offset_eV": -1.3, "conduction_offset_eV": -2.8, "work_of_separation_J_per_m2": 1.53, "shortest_distance_across_A": 1.89, "interface_dipole_eV": -0.4, "alignment": "staggered (type II), with the lower conduction edge in CsHgF₃ and the higher valence edge in MgS"}, "standard_errors": {}, "definitions": {"valence_offset_eV": "The film's valence edge less the substrate's.", "conduction_offset_eV": "The film's conduction edge less the substrate's.", "work_of_separation_J_per_m2": "The energy to part the interface into two relaxed slabs, with the film still strained.", "shortest_distance_across_A": "The shortest distance between an atom of the substrate and one of the film.", "interface_dipole_eV": "How far joining raises the film's levels against the substrate's, from where a common vacuum level puts them."}, "search": ["the learned potential PET-MAD, with D3's dispersion, relaxed 32 placings of 2 pairs of endings, and has a work of separation of 1.53 J/m² for this one", "MgS ends, before relaxing and in one cell of its face, in MgS, MgS at 2.6 Å", "CsHgF₃ ends, before relaxing and in one cell of its face, in HgF₂, CsF at 2.3 Å"], "other_endings": ["in the same DFT with CsHgF₃ ending in CsF, HgF₂ at 2.3 Å, which ranks 1.17 J/m² behind: valence offset −2.42 eV, conduction offset −3.92 eV, dipole −2.26 eV and work of separation 0.38 J/m², with a bare ionisation energy of 6.15 eV for CsHgF₃ and F–Mg nearest across (its joined cell's furthest atom, of F, moved 1.21 Å; less sure, for a field in a slab, charge in r²SCAN's own bands, a rearranged joined cell and the start of a reaction or of mixing)"], "bonding": "shortest distance across 1.89 Å (F–Mg, the film's atom first); contacts within 1.17 times their covalent radii and 0.7 Å of both atoms' shortest: F–Mg 7.5 per nm² at 1.89–1.96 Å, Hg–S 4.7 per nm² at 2.36–2.45 Å", "structure": {"cell_A": [[7.326, 7.326, 0.0], [-7.326, 7.326, 0.0], [0.0, 0.0, 51.84]], "symbols": "Mg S Mg S Mg S Mg S Mg S Mg S Mg S Mg S Mg S Mg S Mg S Mg S Mg S Mg S Mg S Mg S Mg S Mg S Mg S Mg S Mg S Mg S Mg S Mg S Mg S Mg S Mg S Mg S Mg S Mg S Mg S Mg S Mg S Mg S Mg S Mg S Mg S Mg S Mg S Mg S Mg S Mg S Mg S Mg S Mg S Mg S Mg S Mg S Mg S Mg S Mg S Mg S Mg S Mg S Mg S Mg S Cs F Hg F F Cs F Hg F F Cs F Hg F F Cs F Hg F F Cs F Hg F F Cs F Hg F F Cs F Hg F F Cs F Hg F F Cs F Hg F F Cs F Hg F F Cs F Hg F F Cs F Hg F F Cs F Hg F F Cs F Hg F F Cs F Hg F F Cs F Hg F F Cs F Hg F F Cs F Hg F F Cs F Hg F F Cs F Hg F F Cs F Hg F F Cs F Hg F F Cs F Hg F F Cs F Hg F F Cs F Hg F F", "substrate_atoms": 112, "positions_from_the_learned_potential_A": [[-0.0, 7.32, 6.96], [-1.83, 5.49, 6.78], [-1.83, 5.49, 9.39], [-3.66, 7.32, 9.47], [-3.66, 3.66, 12.03], [-1.83, 5.49, 12.03], [-1.83, 5.49, 14.62], [-0.0, 3.66, 14.62], [-3.66, 3.66, 17.21], [-1.83, 5.49, 17.21], [-1.83, 5.53, 19.78], [-3.6, 3.69, 19.79], [3.52, 11.06, 22.48], [-1.78, 5.55, 22.49], [-0.0, 10.99, 6.96], [-1.83, 9.15, 6.78], [-1.83, 9.16, 9.39], [-3.66, 10.99, 9.47], [-3.66, 7.33, 12.03], [-1.83, 9.16, 12.03], [-1.83, 9.16, 14.62], [-0.0, 7.33, 14.62], [-3.66, 7.33, 17.21], [-1.83, 9.16, 17.21], [-1.8, 9.18, 19.78], [-3.63, 7.38, 19.82], [-3.75, 7.34, 22.54], [-1.79, 9.11, 22.41], [3.66, 3.66, 6.96], [-5.5, 9.15, 6.78], [-5.49, 9.16, 9.39], [-0.0, 3.66, 9.47], [0.0, 0.0, 12.03], [1.83, 1.83, 12.03], [1.83, 1.83, 14.62], [-3.66, 7.33, 14.62], [0.0, 0.0, 17.21], [1.83, 1.83, 17.21], [1.8, 1.82, 19.79], [-0.02, 0.05, 19.8], [-0.1, 14.41, 22.48], [1.8, 1.89, 22.57], [3.66, 7.32, 6.96], [1.83, 5.49, 6.78], [1.83, 5.49, 9.39], [-0.0, 7.32, 9.47], [0.0, 3.66, 12.03], [1.83, 5.49, 12.03], [1.83, 5.49, 14.62], [3.66, 3.66, 14.62], [0.0, 3.66, 17.21], [1.83, 5.49, 17.21], [1.85, 5.48, 19.74], [-0.01, 3.67, 19.87], [-0.06, 3.66, 22.57], [1.86, 5.42, 22.39], [3.66, 10.99, 6.96], [1.83, 9.15, 6.78], [1.83, 9.16, 9.39], [-0.0, 10.99, 9.47], [0.0, 7.33, 12.03], [1.83, 9.16, 12.03], [1.83, 9.16, 14.62], [3.66, 7.33, 14.62], [0.0, 7.33, 17.21], [1.83, 9.16, 17.21], [1.85, 9.17, 19.84], [0.01, 7.29, 19.81], [0.15, 7.42, 22.48], [1.89, 9.17, 22.3], [-3.67, 7.32, 6.96], [1.83, 12.82, 6.78], [1.83, 12.82, 9.39], [-0.0, 14.65, 9.47], [0.0, 10.99, 12.03], [-5.49, 5.49, 12.03], [1.83, 12.82, 14.62], [3.66, 10.99, 14.62], [0.0, 10.99, 17.21], [-5.49, 5.49, 17.21], [-5.49, 5.51, 19.8], [0.0, 10.98, 19.75], [0.15, 11.12, 22.44], [-5.45, 5.56, 22.22], [7.32, 7.32, 6.96], [-1.83, 12.82, 6.78], [-1.83, 12.82, 9.39], [3.66, 7.32, 9.47], [3.66, 3.66, 12.03], [5.49, 5.49, 12.03], [5.49, 5.49, 14.62], [-0.0, 10.99, 14.62], [3.66, 3.66, 17.21], [5.49, 5.49, 17.21], [-1.85, 12.8, 19.83], [-3.71, 10.93, 19.82], [-3.53, 10.95, 22.61], [-1.88, 12.75, 22.27], [-0.0, 3.66, 6.96], [5.49, 9.15, 6.78], [5.49, 9.16, 9.39], [3.66, 10.99, 9.47], [3.66, 7.33, 12.03], [-1.83, 1.83, 12.03], [5.49, 9.16, 14.62], [7.33, 7.33, 14.62], [3.66, 7.33, 17.21], [-1.83, 1.83, 17.21], [5.47, 9.16, 19.79], [3.66, 7.31, 19.78], [3.69, 7.3, 22.49], [-1.81, 1.81, 22.47], [0.97, 8.0, 44.82], [2.44, 5.07, 45.06], [2.44, 5.07, 42.85], [3.17, 7.27, 42.78], [0.24, 5.79, 42.79], [0.98, 7.99, 40.52], [2.44, 5.06, 40.58], [2.45, 5.06, 38.32], [3.18, 7.26, 38.32], [0.25, 5.8, 38.32], [0.98, 7.99, 36.05], [2.45, 5.06, 36.05], [2.45, 5.06, 33.79], [3.18, 7.26, 33.79], [0.25, 5.8, 33.79], [0.98, 7.99, 31.52], [2.45, 5.06, 31.52], [2.45, 5.06, 29.25], [3.18, 7.26, 29.25], [0.25, 5.8, 29.25], [1.17, 8.12, 27.19], [2.25, 5.16, 26.83], [2.01, 5.31, 24.75], [3.62, 7.22, 24.43], [0.26, 7.25, 24.38], [5.37, 6.53, 44.82], [-0.49, 10.93, 45.06], [-0.49, 10.93, 42.85], [0.24, 13.13, 42.78], [-2.69, 11.65, 42.79], [5.37, 6.53, 40.52], [-0.49, 10.92, 40.58], [-0.49, 10.92, 38.32], [0.25, 13.12, 38.32], [-2.68, 11.66, 38.32], [5.38, 6.53, 36.05], [-0.49, 10.92, 36.05], [-0.49, 10.92, 33.79], [0.25, 13.12, 33.79], [-2.68, 11.66, 33.79], [5.38, 6.53, 31.52], [-0.49, 10.92, 31.52], [-0.49, 10.92, 29.25], [0.25, 13.12, 29.25], [-2.68, 11.66, 29.25], [5.47, 6.15, 26.72], [-0.68, 10.7, 26.96], [-1.23, 9.54, 24.81], [-0.08, 14.16, 24.33], [-3.47, 10.91, 24.54], [-0.49, 3.6, 44.82], [-6.35, 8.0, 45.06], [-6.35, 8.0, 42.85], [1.71, 2.87, 42.78], [-1.22, 1.4, 42.79], [-0.49, 3.6, 40.52], [-6.35, 7.99, 40.58], [-6.35, 7.99, 38.32], [1.71, 2.87, 38.32], [-1.22, 1.4, 38.32], [-0.49, 3.6, 36.05], [-6.35, 7.99, 36.05], [-6.35, 7.99, 33.79], [1.71, 2.87, 33.79], [-1.22, 1.4, 33.79], [-0.49, 3.6, 31.52], [-6.35, 7.99, 31.52], [-6.35, 7.99, 29.25], [1.71, 2.87, 29.25], [-1.22, 1.4, 29.25], [-0.46, 3.65, 27.46], [-5.78, 7.97, 26.93], [1.28, 1.3, 24.87], [-0.03, 3.76, 24.49], [-0.77, 1.36, 26.08], [-3.42, 9.46, 44.82], [-1.96, 6.54, 45.06], [-1.95, 6.53, 42.85], [-1.22, 8.73, 42.78], [-4.15, 7.26, 42.79], [-3.42, 9.46, 40.52], [-1.95, 6.53, 40.58], [-1.95, 6.53, 38.32], [-1.22, 8.73, 38.32], [-4.15, 7.26, 38.32], [-3.42, 9.46, 36.05], [-1.95, 6.53, 36.05], [-1.95, 6.53, 33.79], [-1.22, 8.73, 33.79], [-4.15, 7.26, 33.79], [-3.42, 9.46, 31.52], [-1.95, 6.53, 31.52], [-1.95, 6.53, 29.25], [-1.22, 8.73, 29.25], [-4.15, 7.26, 29.25], [-3.49, 9.56, 27.36], [-2.36, 5.67, 26.92], [-1.92, 5.94, 24.87], [-1.49, 7.98, 26.25], [-3.81, 7.39, 24.45], [-4.89, 5.07, 44.82], [3.9, 9.47, 45.06], [3.91, 9.46, 42.85], [-2.69, 4.34, 42.78], [1.71, 10.19, 42.79], [-4.88, 5.06, 40.52], [3.91, 9.46, 40.58], [3.91, 9.46, 38.32], [-2.68, 4.33, 38.32], [1.71, 10.19, 38.32], [-4.88, 5.06, 36.05], [3.91, 9.46, 36.05], [3.91, 9.46, 33.79], [-2.68, 4.33, 33.79], [1.71, 10.19, 33.79], [-4.88, 5.06, 31.52], [3.91, 9.46, 31.52], [3.91, 9.46, 29.25], [-2.68, 4.33, 29.25], [1.71, 10.19, 29.25], [2.07, 12.29, 26.63], [3.86, 9.45, 26.87], [4.82, 9.27, 24.84], [-3.68, 3.91, 24.38], [0.26, 11.12, 24.34]], "relaxed_positions_A": [[-0.0, 7.32, 6.96], [-1.83, 5.49, 6.78], [-1.83, 5.49, 9.39], [-3.66, 7.32, 9.47], [-3.66, 3.66, 12.03], [-1.83, 5.49, 12.03], [-1.83, 5.49, 14.62], [0.0, 3.66, 14.62], [-3.66, 3.66, 17.21], [-1.83, 5.49, 17.21], [-1.84, 5.52, 19.76], [-3.6, 3.68, 19.82], [3.52, 11.05, 22.5], [-1.79, 5.56, 22.55], [-0.0, 10.99, 6.96], [-1.83, 9.15, 6.78], [-1.83, 9.16, 9.39], [-3.66, 10.99, 9.47], [-3.66, 7.33, 12.03], [-1.83, 9.16, 12.03], [-1.83, 9.16, 14.62], [0.0, 7.33, 14.62], [-3.66, 7.33, 17.21], [-1.83, 9.16, 17.21], [-1.81, 9.18, 19.77], [-3.63, 7.38, 19.85], [-3.76, 7.34, 22.56], [-1.81, 9.12, 22.43], [3.66, 3.66, 6.96], [-5.5, 9.15, 6.78], [-5.49, 9.16, 9.39], [-0.0, 3.66, 9.47], [0.0, 0.0, 12.03], [1.83, 1.83, 12.03], [1.83, 1.83, 14.62], [-3.66, 7.33, 14.62], [0.0, 0.0, 17.21], [1.83, 1.83, 17.21], [1.81, 1.82, 19.77], [-0.02, 0.06, 19.82], [-0.08, 14.42, 22.47], [1.79, 1.9, 22.63], [3.66, 7.32, 6.96], [1.83, 5.49, 6.78], [1.83, 5.49, 9.39], [-0.0, 7.32, 9.47], [0.0, 3.66, 12.03], [1.83, 5.49, 12.03], [1.83, 5.49, 14.62], [3.66, 3.66, 14.62], [0.0, 3.66, 17.21], [1.83, 5.49, 17.21], [1.85, 5.48, 19.73], [-0.01, 3.67, 19.9], [-0.07, 3.66, 22.57], [1.85, 5.42, 22.41], [3.66, 10.99, 6.96], [1.83, 9.15, 6.78], [1.83, 9.16, 9.39], [-0.0, 10.99, 9.47], [0.0, 7.33, 12.03], [1.83, 9.16, 12.03], [1.83, 9.16, 14.62], [3.66, 7.33, 14.62], [0.0, 7.33, 17.21], [1.83, 9.16, 17.21], [1.85, 9.17, 19.86], [0.0, 7.28, 19.84], [0.14, 7.39, 22.46], [1.87, 9.17, 22.35], [-3.67, 7.32, 6.96], [1.83, 12.82, 6.78], [1.83, 12.82, 9.39], [-0.0, 14.65, 9.47], [0.0, 10.99, 12.03], [-5.49, 5.49, 12.03], [1.83, 12.82, 14.62], [3.66, 10.99, 14.62], [0.0, 10.99, 17.21], [-5.49, 5.49, 17.21], [-5.49, 5.51, 19.81], [-0.0, 10.98, 19.78], [0.13, 11.12, 22.46], [-5.45, 5.55, 22.25], [7.32, 7.32, 6.96], [-1.83, 12.82, 6.78], [-1.83, 12.82, 9.39], [3.66, 7.32, 9.47], [3.66, 3.66, 12.03], [5.49, 5.49, 12.03], [5.49, 5.49, 14.62], [0.0, 10.99, 14.62], [3.66, 3.66, 17.21], [5.49, 5.49, 17.21], [-1.85, 12.8, 19.84], [-3.72, 10.93, 19.84], [-3.54, 10.96, 22.62], [-1.89, 12.77, 22.3], [-0.0, 3.66, 6.96], [5.49, 9.15, 6.78], [5.49, 9.16, 9.39], [3.66, 10.99, 9.47], [3.66, 7.33, 12.03], [-1.83, 1.83, 12.03], [5.49, 9.16, 14.62], [7.33, 7.33, 14.62], [3.66, 7.33, 17.21], [-1.83, 1.83, 17.21], [5.47, 9.15, 19.77], [3.65, 7.32, 19.8], [3.67, 7.31, 22.51], [-1.82, 1.81, 22.51], [1.0, 8.01, 44.78], [2.46, 5.09, 45.02], [2.46, 5.08, 42.8], [3.19, 7.28, 42.74], [0.26, 5.81, 42.75], [1.0, 8.01, 40.47], [2.46, 5.08, 40.54], [2.47, 5.08, 38.27], [3.2, 7.28, 38.27], [0.27, 5.81, 38.27], [1.0, 8.01, 36.01], [2.47, 5.08, 36.01], [2.47, 5.08, 33.74], [3.2, 7.28, 33.74], [0.27, 5.81, 33.74], [1.0, 8.01, 31.48], [2.47, 5.08, 31.48], [2.47, 5.08, 29.21], [3.2, 7.28, 29.21], [0.27, 5.81, 29.21], [1.29, 8.17, 27.05], [2.26, 5.16, 26.85], [2.0, 5.31, 24.76], [3.58, 7.24, 24.46], [0.25, 7.24, 24.38], [5.39, 6.55, 44.78], [-0.47, 10.95, 45.02], [-0.47, 10.94, 42.8], [0.26, 13.14, 42.74], [-2.67, 11.67, 42.75], [5.39, 6.54, 40.47], [-0.47, 10.94, 40.54], [-0.46, 10.94, 38.27], [0.27, 13.14, 38.27], [-2.66, 11.67, 38.27], [5.4, 6.54, 36.01], [-0.46, 10.94, 36.01], [-0.46, 10.94, 33.74], [0.27, 13.14, 33.74], [-2.66, 11.67, 33.74], [5.4, 6.54, 31.48], [-0.46, 10.94, 31.48], [-0.46, 10.94, 29.21], [0.27, 13.14, 29.21], [-2.66, 11.67, 29.21], [5.49, 5.96, 26.45], [-0.62, 10.64, 26.98], [-1.24, 9.42, 24.8], [-0.03, 14.17, 24.34], [-3.46, 10.95, 24.56], [-0.47, 3.62, 44.78], [-6.33, 8.02, 45.02], [-6.33, 8.01, 42.8], [1.73, 2.89, 42.74], [-1.2, 1.41, 42.75], [-0.47, 3.61, 40.47], [-6.33, 8.01, 40.54], [-6.33, 8.01, 38.27], [1.73, 2.88, 38.27], [-1.2, 1.42, 38.27], [-0.46, 3.61, 36.01], [-6.33, 8.01, 36.01], [-6.33, 8.01, 33.74], [1.73, 2.88, 33.74], [-1.2, 1.42, 33.74], [-0.46, 3.61, 31.48], [-6.33, 8.01, 31.48], [-6.33, 8.01, 29.21], [1.73, 2.88, 29.21], [-1.2, 1.42, 29.21], [-0.46, 3.66, 27.42], [-5.74, 7.97, 26.96], [1.26, 1.34, 24.92], [-0.04, 3.75, 24.51], [-0.77, 1.29, 26.16], [-3.4, 9.48, 44.78], [-1.94, 6.55, 45.02], [-1.93, 6.55, 42.8], [-1.2, 8.75, 42.74], [-4.13, 7.27, 42.75], [-3.4, 9.47, 40.47], [-1.93, 6.54, 40.54], [-1.93, 6.54, 38.27], [-1.2, 8.74, 38.27], [-4.13, 7.28, 38.27], [-3.4, 9.47, 36.01], [-1.93, 6.54, 36.01], [-1.93, 6.54, 33.74], [-1.2, 8.74, 33.74], [-4.13, 7.28, 33.74], [-3.4, 9.47, 31.48], [-1.93, 6.54, 31.48], [-1.93, 6.54, 29.21], [-1.2, 8.74, 29.21], [-4.13, 7.28, 29.21], [-3.46, 9.57, 27.31], [-2.4, 5.67, 26.95], [-1.95, 5.93, 24.91], [-1.45, 7.95, 26.33], [-3.8, 7.42, 24.49], [-4.87, 5.08, 44.78], [3.92, 9.48, 45.02], [3.93, 9.48, 42.8], [-2.67, 4.35, 42.74], [1.73, 10.2, 42.75], [-4.86, 5.08, 40.47], [3.93, 9.47, 40.54], [3.93, 9.47, 38.27], [-2.66, 4.35, 38.27], [1.73, 10.21, 38.27], [-4.86, 5.08, 36.01], [3.93, 9.47, 36.01], [3.93, 9.47, 33.74], [-2.66, 4.35, 33.74], [1.73, 10.21, 33.74], [-4.86, 5.08, 31.48], [3.93, 9.47, 31.48], [3.93, 9.47, 29.21], [-2.66, 4.35, 29.21], [1.73, 10.21, 29.21], [2.04, 12.32, 26.53], [3.92, 9.54, 26.88], [4.88, 9.27, 24.87], [-3.67, 3.88, 24.4], [0.15, 11.12, 24.37]], "largest_force_eV_per_A": 0.036}, "notes_on_the_results": {"warnings": ["The joined cell has rearranged, moving an atom of F in CsHgF₃ by 2.0 Å, and another search could end elsewhere.", "The crystals have begun to react or mix, and the values include that. These atoms have lost at least half of their shortest bonds to their own crystal, and are bonded to the other: 2 F of CsHgF₃ (from Hg to Mg)."]}, "run_times": ["structure search with the learned potential PET-MAD and D3 (237 atoms): 1,042 s on 16 vCPUs (AMD EPYC).", "r²SCAN+rVV10 potentials and edges of a bulk crystal in our DFT code, 2 runs (2 to 5 atoms): 3 to 5 s each on 16 vCPUs (AMD EPYC).", "HSE06 band edges of a bulk crystal in our DFT code, 2 runs (2 to 5 atoms): 4 to 5 s each on 16 vCPUs (AMD EPYC).", "r²SCAN+rVV10 relaxation of a slab in our DFT code, 5 runs (112 to 237 atoms): 55 to 756 s each on 16 vCPUs (AMD EPYC, Intel Xeon).", "r²SCAN+rVV10 single point of a slab in our DFT code, 5 runs (112 to 237 atoms): 23 to 391 s each on 16 vCPUs (AMD EPYC, Intel Xeon)."]}